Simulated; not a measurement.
{"series": "Reactions of TaH2(CH3O)3 in the gas: exchange at Ta–CH3O", "what_changes": "the other molecule", "about": "These values are gathered from the members' own records, and the series may have further members that aren't given here. A pair of members is compared in the methods that have both. The methods disagree on it if two put it in opposite orders, each by more than any stated margin, and it's otherwise too close to tell if one is within that margin. Signs are counted likewise. A percentage is null where the mean size is within the margin. Agreement between methods doesn't show that they're right.", "quantities": [{"quantity": "the reaction's enthalpy at 298 K, in kJ/mol", "methods_and_checks": ["Single points in def2-TZVPD in PySCF, on ωB97X-D3(BJ) structures (or in a few cases ωB97X-V's) that the learned potential OrbMol-v2 proposed, with harmonic thermal terms. Each is one reaction of free molecules in the gas, which was listed by rule, and the pair may react faster in another way. Against measurements on small molecules, ωB97M-V missed three of our five marks. Its reaction enthalpies are off by 7 kJ/mol on average (8%) in 27 cases with no transition metal, which passed, and by 20 (24%) in 14 with one, which missed. Its 16 rates of abstraction are off threefold on average, which passed. Its 12 other rates are off twentyfold, and their changes between like cases by 106%, which missed. The worst are its only two of transition metals: Ti(NMe2)4 with NH3 is ten million times too slow, for no known reason, and Fe(CO)4 with H2, which changes spin, 20,000 times too fast. Its 20 activation energies are off by 7 kJ/mol (42%), which missed. In that order CCSD(T), which lacks that Ti case, is off by 6%, 16%, elevenfold, eightfold and 21%. Four more cases have no calculated rate. Nearly all the rates are of silanes and germanes, and none is of Mo, W, Ru, Rh or Ir, nor of an exchange between centres, a silylation, an addition to an oxo or a transfer of O."], "members": [{"member": "TaH2(CH3O)3 + AlH3 → TaH3(CH3O)2 + AlH2(CH3O)", "note": "Its own record has doubts.", "ωB97M-V": 1.8, "PW6B95-D3(BJ)": 7.7, "PBE0-D3(BJ)": 7.9, "r²SCAN-D4": 16.0}, {"member": "TaH2(CH3O)3 + BH3 → TaH3(CH3O)2 + BH2OCH3", "note": "Its own record has doubts.", "ωB97M-V": -16.7, "PW6B95-D3(BJ)": -14.4, "PBE0-D3(BJ)": -15.0, "r²SCAN-D4": -1.4}, {"member": "TaH2(CH3O)3 + H2 → TaH3(CH3O)2 + CH3OH", "ωB97M-V": 130.9, "PW6B95-D3(BJ)": 137.9, "PBE0-D3(BJ)": 130.8, "r²SCAN-D4": 153.0}, {"member": "TaH2(CH3O)3 + SiH4 → TaH3(CH3O)2 + SiH3OCH3", "ωB97M-V": 55.2, "PW6B95-D3(BJ)": 63.0, "PBE0-D3(BJ)": 62.5, "r²SCAN-D4": 73.9}], "agreement": {"margin": 4.0, "all methods": {"on_each_member's_sign": {"agree": 2, "disagree": 0, "too_close_to_tell": 2}, "on_each_pair's_order": {"agree": 6, "disagree": 0}}, "PW6B95-D3(BJ) against ωB97M-V": {"on_each_member's_sign": {"agree": 3, "disagree": 0, "too_close_to_tell": 1}, "on_each_pair's_order": {"agree": 6, "disagree": 0}, "mean_difference": 5.75, "mean_absolute_difference_as_percent_of_the_mean_size": 11.2, "mean_absolute_difference_in_changes_between_members_as_percent_of_their_mean_size": 3.5}, "PBE0-D3(BJ) against ωB97M-V": {"on_each_member's_sign": {"agree": 3, "disagree": 0, "too_close_to_tell": 1}, "on_each_pair's_order": {"agree": 6, "disagree": 0}, "mean_difference": 3.75, "mean_absolute_difference_as_percent_of_the_mean_size": 7.4, "mean_absolute_difference_in_changes_between_members_as_percent_of_their_mean_size": 5.4}, "r²SCAN-D4 against ωB97M-V": {"on_each_member's_sign": {"agree": 2, "disagree": 0, "too_close_to_tell": 2}, "on_each_pair's_order": {"agree": 6, "disagree": 0}, "mean_difference": 17.6, "mean_absolute_difference_as_percent_of_the_mean_size": 34.4, "mean_absolute_difference_in_changes_between_members_as_percent_of_their_mean_size": 5.5}}}, {"quantity": "the enthalpy of the fastest path's highest saddle over the free reactants at 298 K, in kJ/mol", "methods_and_checks": ["Single points in def2-TZVPD in PySCF, on ωB97X-D3(BJ) structures (or in a few cases ωB97X-V's) that the learned potential OrbMol-v2 proposed, with harmonic thermal terms. Each is one reaction of free molecules in the gas, which was listed by rule, and the pair may react faster in another way. Against measurements on small molecules, ωB97M-V missed three of our five marks. Its reaction enthalpies are off by 7 kJ/mol on average (8%) in 27 cases with no transition metal, which passed, and by 20 (24%) in 14 with one, which missed. Its 16 rates of abstraction are off threefold on average, which passed. Its 12 other rates are off twentyfold, and their changes between like cases by 106%, which missed. The worst are its only two of transition metals: Ti(NMe2)4 with NH3 is ten million times too slow, for no known reason, and Fe(CO)4 with H2, which changes spin, 20,000 times too fast. Its 20 activation energies are off by 7 kJ/mol (42%), which missed. In that order CCSD(T), which lacks that Ti case, is off by 6%, 16%, elevenfold, eightfold and 21%. Four more cases have no calculated rate. Nearly all the rates are of silanes and germanes, and none is of Mo, W, Ru, Rh or Ir, nor of an exchange between centres, a silylation, an addition to an oxo or a transfer of O."], "members": [{"member": "TaH2(CH3O)3 + AlH3 → TaH3(CH3O)2 + AlH2(CH3O)", "note": "Its own record has doubts.", "ωB97M-V": -109.7, "PW6B95-D3(BJ)": -119.0, "PBE0-D3(BJ)": -116.8, "r²SCAN-D4": -115.5}, {"member": "TaH2(CH3O)3 + H2 → TaH3(CH3O)2 + CH3OH", "ωB97M-V": 108.8, "PW6B95-D3(BJ)": 113.5, "PBE0-D3(BJ)": 102.0, "r²SCAN-D4": 107.0}], "agreement": {"margin": 4.0, "all methods": {"on_each_member's_sign": {"agree": 2, "disagree": 0}, "on_each_pair's_order": {"agree": 1, "disagree": 0}}, "PW6B95-D3(BJ) against ωB97M-V": {"on_each_member's_sign": {"agree": 2, "disagree": 0}, "on_each_pair's_order": {"agree": 1, "disagree": 0}, "mean_difference": -2.3, "mean_absolute_difference_as_percent_of_the_mean_size": 6.4, "mean_absolute_difference_in_changes_between_members_as_percent_of_their_mean_size": 6.4}, "PBE0-D3(BJ) against ωB97M-V": {"on_each_member's_sign": {"agree": 2, "disagree": 0}, "on_each_pair's_order": {"agree": 1, "disagree": 0}, "mean_difference": -6.95, "mean_absolute_difference_as_percent_of_the_mean_size": 6.4, "mean_absolute_difference_in_changes_between_members_as_percent_of_their_mean_size": 0.1}, "r²SCAN-D4 against ωB97M-V": {"on_each_member's_sign": {"agree": 2, "disagree": 0}, "on_each_pair's_order": {"agree": 1, "disagree": 0}, "mean_difference": -3.8, "mean_absolute_difference_as_percent_of_the_mean_size": 3.5, "mean_absolute_difference_in_changes_between_members_as_percent_of_their_mean_size": 1.8}}}]}